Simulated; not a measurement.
{"material": "Ia-3 Dy₂O₃(110) on Fm-3m Cs₂PbCl₆(110)", "family": "junctions of semiconductors and insulators", "design": {"substrate": "Cs2PbCl6", "film": "Dy2O3", "fit": 1}, "method": "One abrupt interface between two stoichiometric slabs in vacuum, at 0 K, with the film strained to the substrate. Indices are on the axes of each space group's standard setting. Each crystal was relaxed beforehand in r²SCAN+rVV10 in VASP. The learned potential PET-MAD ranked its faces and endings, and with D3 chose the arrangement, and but for magnetic metals and some other magnets set the film's thinning and inner displacements and each slab's far face, which DFT holds as they are. r²SCAN+rVV10 in our DFT code (PAW, 480 eV, dipole correction) relaxed up to 6 Å on each side of the interface, and the same atoms of each slab alone, for up to three pairs of endings. The values are those of the pair with the highest work of separation less the cost of its two cuts, which is the potential's less what the bare slabs gain in DFT. Band edges are those of the unstrained bulk crystals in HSE06, plus any spin–orbit shift from r²SCAN in VASP, lined up by the atoms' potentials in each slab's middle, and followed to the interface along any field there.", "check_against_measurements": {"summary": "The valence offsets were compared with published measurements on 103 pairs, whatever face was measured, and the conduction offsets on 40, many of them derived from measured gaps. They were 0.91 and 0.93 eV off (root mean square). Half of the valence offsets were within 0.38 eV, but 19 missed by over 1 eV, and the worst by 3.9 eV. Sorted afterwards, those with a face that is said to be made neutral by a partly filled plane, or with a warning of a field, did no better than predicting no change, and those with a gap of over 6 eV were about 1.2 eV off. The work and the dipole are unchecked. About a fifth of the library was added after this comparison: most of its magnets, ordered alloys and semimetals, every crystal of over 24 atoms, and those with Pr, Nd or a noble gas.", "properties": {"valence offset": {"bar": "missed, with a mean error in a change of 0.92 eV, against a bar of 0.35 and 1.76 for predicting no change", "least_change_taken_as_resolved": "0.95 eV"}, "conduction offset": {"bar": "missed, with a mean error in a change of 0.70 eV, against a bar of 0.35 and 1.42 for predicting no change", "least_change_taken_as_resolved": "0.95 eV"}}}, "known_limit": "Where our DFT code holds a lanthanide's 4f shell in the core, it uses pslibrary's PAW files with an added f projector. That projector was set by agreement with VASP, so a repeat in VASP isn't wholly independent. Our DFT code often warns that a k-mesh, which is shifted off Γ, lacks the crystal's symmetry. For 107 bulk crystals with that warning, the HSE06 gaps were within 0.1 eV of VASP's. Its effect on the slabs is untested.", "warnings": ["The 4f electrons of Dy are held in the core, as for a trivalent atom, by pslibrary's PAW files with an added f projector that was set by agreement with VASP.", "Only those faces of Dy₂O₃ that have small cells were tried, so it may have one of lower energy.", "Nothing tests how far the two crystals would react in time, or whether this interface could be grown. Other faces, endings or oxygen contents can give very different values."], "caution": "Some of these results are doubtful; see the notes after them.", "substrate": {"formula": "Cs2PbCl6", "space_group": "Fm-3m", "lattice_lengths_A": [10.377, 10.377, 10.377], "face": "(110)", "cells_in_the_ending": 1, "outer_planes_before_relaxing": "Cl₂, Cs₂PbCl₂ at 1.8 Å (the cut goes through a plane of Cl₄, and leaves it partly filled, with Cl₂)", "on_the_relaxed_bare_face": "each element's outermost atom lies at a depth of 0.0 Å for Cl, 1.7 Å for Pb and 1.9 Å for Cs", "hse06_gap_eV": 2.42, "r2scan_rvv10_gap_without_spin_orbit_coupling_eV": 1.59, "spin_orbit_coupling_included": true, "bare_ionisation_energy_eV": 8.29, "bare_electron_affinity_eV": 5.87}, "film": {"formula": "Dy2O3", "space_group": "Ia-3", "lattice_lengths_A": [10.57, 10.57, 10.57], "face": "(110)", "cells_in_the_ending": 1, "outer_planes_before_relaxing": "Dy₃O₃, DyO₃ at 0.4 Å, DyO₃ at 1.9 Å, Dy₃O₂ at 2.2 Å", "on_the_relaxed_bare_face": "each element's outermost atom lies at a depth of 0.0 Å for O and 0.0 Å for Dy", "note": "The lattice lengths are the unstrained crystal's, and the bare levels the strained film's.", "hse06_gap_eV": 5.49, "r2scan_rvv10_gap_without_spin_orbit_coupling_eV": 4.43, "spin_orbit_coupling_included": true, "bare_ionisation_energy_eV": 5.83, "bare_electron_affinity_eV": 0.34}, "fit": "2 cells of Dy₂O₃(110) on 2 of Cs₂PbCl₆(110), with [001] along [001], in 152.3 Å² and 290 atoms; the film is strained by −1.8% and −1.8% in the plane and +1.7% along its normal", "values": {"valence_offset_eV": 1.43, "conduction_offset_eV": 4.5, "work_of_separation_J_per_m2": 0.37, "shortest_distance_across_A": 2.73, "interface_dipole_eV": -1.03, "alignment": "staggered (type II), with the lower conduction edge in Cs₂PbCl₆ and the higher valence edge in Dy₂O₃"}, "standard_errors": {"valence_offset_eV": 0.11, "conduction_offset_eV": 0.11}, "definitions": {"valence_offset_eV": "The film's valence edge less the substrate's.", "conduction_offset_eV": "The film's conduction edge less the substrate's.", "work_of_separation_J_per_m2": "The energy to part the interface into two relaxed slabs, with the film still strained.", "shortest_distance_across_A": "The shortest distance between an atom of the substrate and one of the film.", "interface_dipole_eV": "How far joining raises the film's levels against the substrate's, from where a common vacuum level puts them.", "standard_errors": "Rough allowances for tied endings, a field in a slab, charge in r²SCAN's bands or a semimetal's gap on the k-mesh. They aren't statistical, and leave out the method's own error."}, "search": ["the learned potential PET-MAD, with D3's dispersion, relaxed 32 placings of 2 pairs of endings, and has a work of separation of 0.58 J/m² for this one", "Cs₂PbCl₆ ends, before relaxing and in one cell of its face, in Cl₂, Cs₂PbCl₂ at 1.8 Å (the cut goes through a plane of Cl₄, and leaves it partly filled, with Cl₂)", "Dy₂O₃ ends, before relaxing and in one cell of its face, in Dy₃O₃, DyO₃ at 0.4 Å, DyO₃ at 1.9 Å, Dy₃O₂ at 2.2 Å", "the potential has no spin, and was given Y in place of Dy"], "other_endings": ["in the same DFT with Dy₂O₃ ending in DyO₃, Dy₃O₂ at 0.4 Å, O at 0.6 Å, Dy₃O₃ at 2.1 Å, which ranks 0.01 J/m² behind: valence offset +1.22 eV, conduction offset +4.29 eV, dipole −1.02 eV and work of separation 0.37 J/m², with a bare ionisation energy of 6.05 eV for Dy₂O₃ and Dy–Cl nearest across (its joined cell's furthest atom, of Cl, moved 2.08 Å; less sure, for a field in a slab, next to no gap in the joined cell, a rearranged joined cell and the start of a reaction or of mixing)", "another pair of endings ties with the first, in this ranking or in the potential's alone, so its values could have come first"], "bonding": "shortest distance across 2.73 Å (Dy–Cl, the film's atom first); contacts within 1.17 times their covalent radii and 0.7 Å of both atoms' shortest: Dy–Cl 6.6 per nm² at 2.73–3.41 Å, O–Cs 0.7 per nm² at 3.40 Å", "structure": {"cell_A": [[0.0, 10.377, 0.0], [-14.675, 0.0, 0.0], [0.0, 0.0, 51.2]], "symbols": "Cl Cl Cs Cs Pb Cl Cl Cl Cl Cl Cl Cs Cs Pb Cl Cl Cl Cl Cl Cl Cs Cs Pb Cl Cl Cl Cl Cl Cl Cs Cs Pb Cl Cl Cl Cl Cl Cl Cs Cs Pb Cl Cl Cl Cl Cl Cl Cs Cs Pb Cl Cl Cl Cl Cl Cl Cs Cs Pb Cl Cl Cl Cl Cl Cl Cs Cs Pb Cl Cl Cl Cl Cl Cl Cs Cs Pb Cl Cl Cl Cl Cl Cl Cs Cs Pb Cl Cl Cl Cl O Dy O O Dy Dy O O Dy O Dy O O O Dy Dy O O O Dy O Dy O O Dy Dy O O Dy O Dy O O O Dy Dy O O O Dy O Dy O O Dy Dy O O Dy O Dy O O O Dy Dy O O O Dy O Dy O O Dy Dy O O Dy O Dy O O O Dy Dy O O O Dy O Dy O O Dy Dy O O Dy O Dy O O O Dy Dy O O O Dy O Dy O O Dy Dy O O Dy O Dy O O O Dy Dy O O O Dy O Dy O O Dy Dy O O Dy O Dy O O O Dy Dy O O O Dy O Dy O O Dy Dy O O Dy O Dy O O O Dy Dy O O O Dy O Dy O O Dy Dy O O Dy O Dy O O O Dy Dy O O O Dy O Dy O O Dy Dy O O Dy O Dy O O O Dy Dy O O O Dy", "substrate_atoms": 90, "positions_from_the_learned_potential_A": [[-1.86, 10.38, 6.78], [-5.49, 10.37, 6.78], [-3.67, 2.47, 8.62], [-3.67, 7.9, 8.61], [-7.34, 10.37, 8.47], [-7.35, 7.83, 8.55], [-7.34, 2.54, 8.55], [-5.57, 10.37, 10.34], [-1.77, 10.37, 10.34], [-5.45, 5.19, 10.38], [-1.9, 5.19, 10.38], [-7.34, 7.78, 12.21], [-7.34, 2.59, 12.21], [-3.67, 5.19, 12.21], [-3.67, 2.64, 12.21], [-3.67, 7.73, 12.21], [-1.87, 5.19, 14.01], [-5.47, 5.19, 14.01], [-1.8, 0.0, 14.08], [-5.54, 0.0, 14.08], [-3.67, 2.59, 15.88], [-3.67, 7.78, 15.88], [-7.34, 0.0, 15.88], [-7.34, 7.83, 15.88], [-7.34, 2.54, 15.88], [-5.54, 0.0, 17.68], [-1.8, 0.0, 17.68], [-5.47, 5.19, 17.75], [-1.87, 5.19, 17.75], [-7.38, 7.9, 19.6], [-7.37, 2.45, 19.62], [-3.67, 5.18, 19.52], [-3.69, 2.65, 19.58], [-3.63, 7.74, 19.43], [-1.88, 5.18, 21.38], [-5.46, 5.27, 21.36], [-1.6, 0.43, 21.67], [-5.61, 10.36, 21.41], [-4.1, 2.47, 23.15], [-3.6, 7.98, 22.75], [-7.43, 10.3, 23.62], [-7.71, 7.52, 24.34], [-7.48, 2.84, 24.23], [-5.02, 9.92, 25.01], [-1.82, 0.56, 25.06], [-9.19, 10.38, 6.78], [-12.83, 10.37, 6.78], [-11.01, 2.47, 8.62], [-11.01, 7.9, 8.61], [-0.01, 10.37, 8.47], [-0.01, 7.83, 8.55], [-0.0, 2.54, 8.55], [-12.91, 10.37, 10.34], [-9.11, 10.37, 10.34], [-12.78, 5.19, 10.38], [-9.23, 5.19, 10.38], [0.0, 7.78, 12.21], [0.0, 2.59, 12.21], [-11.01, 5.19, 12.21], [-11.01, 2.64, 12.21], [-11.01, 7.73, 12.21], [-9.21, 5.19, 14.01], [-12.8, 5.19, 14.01], [-9.14, 0.0, 14.08], [-12.88, 0.0, 14.08], [-11.01, 2.59, 15.88], [-11.01, 7.78, 15.88], [0.0, 0.0, 15.88], [0.0, 7.83, 15.88], [0.0, 2.54, 15.88], [-12.88, 0.0, 17.68], [-9.14, 0.0, 17.68], [-12.8, 5.19, 17.75], [-9.21, 5.19, 17.75], [-14.65, 7.84, 19.58], [-14.65, 2.64, 19.48], [-11.0, 5.2, 19.54], [-11.01, 2.65, 19.54], [-11.05, 7.73, 19.6], [-9.19, 5.2, 21.34], [-12.79, 5.16, 21.39], [-9.29, 10.23, 21.54], [-12.89, 0.12, 21.67], [-10.7, 2.54, 23.01], [-11.01, 7.63, 23.35], [-14.55, 0.25, 23.56], [-0.23, 8.07, 23.68], [-14.06, 2.85, 24.05], [-12.62, 10.32, 25.15], [-9.54, 10.22, 25.48], [-5.39, 1.65, 44.42], [-10.5, 0.4, 44.26], [-8.88, 1.85, 44.37], [-9.11, 6.31, 44.23], [-7.11, 0.39, 44.07], [-7.13, 5.61, 44.02], [-5.16, 4.7, 44.2], [-12.83, 4.07, 43.86], [-3.76, 0.36, 43.86], [-8.97, 9.44, 43.81], [-5.49, 3.0, 42.69], [-6.92, 6.99, 42.42], [-10.9, 1.34, 42.38], [-7.42, 4.23, 42.41], [-8.97, 2.63, 42.29], [-1.66, 2.63, 42.35], [-10.5, 4.2, 42.12], [-7.04, 1.37, 42.12], [-3.71, 1.8, 42.14], [-12.43, 2.99, 42.01], [-1.7, 4.19, 40.7], [-6.91, 5.52, 40.59], [-5.15, 4.03, 40.62], [-5.46, 9.71, 40.42], [-3.48, 0.37, 40.36], [-10.81, 0.35, 40.35], [-8.83, 6.57, 40.3], [-9.13, 1.87, 40.13], [-7.37, 0.39, 40.12], [-12.6, 1.69, 40.03], [-1.86, 2.95, 38.72], [-10.59, 4.09, 38.62], [-7.24, 4.56, 38.61], [-3.78, 1.7, 38.55], [-5.31, 3.3, 38.46], [-12.64, 3.27, 38.46], [-6.83, 1.7, 38.36], [-3.38, 4.56, 38.31], [-7.36, 9.29, 38.3], [-8.75, 2.95, 38.2], [-5.37, 6.88, 36.88], [-10.59, 5.57, 36.81], [-1.48, 1.86, 36.79], [-9.13, 1.39, 36.64], [-7.14, 5.54, 36.56], [-7.14, 0.36, 36.56], [-5.16, 9.7, 36.48], [-5.46, 4.03, 36.33], [-3.69, 5.52, 36.3], [-8.91, 4.2, 36.24], [-12.86, 2.95, 34.91], [-6.92, 1.8, 34.82], [-3.57, 1.34, 34.8], [-7.45, 9.39, 34.75], [-1.64, 2.6, 34.66], [-8.98, 2.64, 34.66], [-3.16, 4.2, 34.56], [-7.05, 6.53, 34.51], [-11.03, 1.8, 34.49], [-5.09, 2.95, 34.4], [-9.04, 4.2, 33.08], [-6.92, 0.33, 33.01], [-12.49, 4.03, 32.99], [-5.46, 4.51, 32.83], [-10.81, 0.35, 32.76], [-3.47, 0.36, 32.75], [-8.83, 1.39, 32.68], [-1.8, 1.86, 32.52], [-7.36, 5.57, 32.5], [-5.25, 1.69, 32.43], [-9.21, 2.97, 31.06], [-3.23, 4.1, 31.04], [-7.27, 9.72, 31.06], [-11.14, 1.71, 31.01], [-12.62, 3.33, 30.79], [-5.32, 3.28, 30.82], [-6.85, 6.89, 30.81], [-10.71, 4.6, 30.67], [-7.36, 4.1, 30.77], [-1.39, 2.96, 30.6], [-5.44, 1.72, 29.28], [-10.61, 0.38, 29.22], [-8.87, 1.83, 29.22], [-9.15, 6.59, 28.97], [-7.18, 0.35, 28.94], [-7.16, 5.55, 28.9], [-5.17, 4.51, 28.9], [-12.77, 4.04, 28.66], [-3.71, 0.38, 28.64], [-8.95, 9.37, 28.64], [-5.71, 2.89, 27.34], [-6.89, 7.15, 27.43], [-11.05, 1.51, 27.46], [-7.61, 4.03, 27.48], [-9.02, 2.5, 27.0], [-1.65, 2.61, 27.17], [-10.63, 4.09, 26.73], [-7.12, 1.29, 27.03], [-3.71, 2.09, 26.96], [-12.45, 2.87, 26.82], [-12.73, 6.84, 44.42], [-3.16, 5.59, 44.26], [-1.54, 7.04, 44.37], [-1.78, 1.12, 44.23], [-14.45, 5.58, 44.07], [-14.47, 0.42, 44.02], [-12.49, 9.89, 44.2], [-5.49, 9.26, 43.86], [-11.1, 5.55, 43.86], [-1.63, 4.25, 43.81], [-12.82, 8.19, 42.69], [-14.26, 1.8, 42.42], [-3.56, 6.53, 42.38], [-0.08, 9.42, 42.41], [-1.63, 7.82, 42.29], [-9.0, 7.82, 42.35], [-3.17, 9.39, 42.12], [-14.38, 6.56, 42.12], [-11.05, 6.99, 42.14], [-5.09, 8.18, 42.01], [-9.04, 9.37, 40.7], [-14.25, 0.33, 40.59], [-12.48, 9.22, 40.62], [-12.8, 4.52, 40.42], [-10.81, 5.56, 40.36], [-3.47, 5.54, 40.35], [-1.49, 1.38, 40.3], [-1.79, 7.06, 40.13], [-0.03, 5.57, 40.12], [-5.26, 6.88, 40.03], [-9.2, 8.13, 38.72], [-3.25, 9.28, 38.62], [-14.57, 9.75, 38.61], [-11.12, 6.88, 38.55], [-12.64, 8.49, 38.46], [-5.31, 8.45, 38.46], [-14.17, 6.89, 38.36], [-10.72, 9.75, 38.31], [-0.03, 4.1, 38.3], [-1.42, 8.14, 38.2], [-12.7, 1.7, 36.88], [-3.25, 0.38, 36.81], [-8.82, 7.05, 36.79], [-1.79, 6.58, 36.64], [-14.48, 0.36, 36.56], [-14.48, 5.55, 36.56], [-12.49, 4.51, 36.48], [-12.8, 9.22, 36.33], [-11.03, 0.33, 36.3], [-1.58, 9.39, 36.24], [-5.53, 8.14, 34.91], [-14.26, 6.99, 34.82], [-10.9, 6.53, 34.8], [-0.12, 4.2, 34.75], [-8.98, 7.78, 34.66], [-1.64, 7.82, 34.66], [-10.5, 9.39, 34.56], [-14.38, 1.34, 34.51], [-3.69, 6.99, 34.49], [-12.42, 8.14, 34.4], [-1.7, 9.39, 33.08], [-14.26, 5.52, 33.01], [-5.15, 9.22, 32.99], [-12.8, 9.7, 32.83], [-3.47, 5.54, 32.76], [-10.81, 5.54, 32.75], [-1.49, 6.58, 32.68], [-9.13, 7.05, 32.52], [-0.02, 0.38, 32.5], [-12.59, 6.88, 32.43], [-1.88, 8.15, 31.05], [-10.59, 9.26, 31.07], [-14.56, 4.57, 31.01], [-3.8, 6.89, 30.96], [-5.33, 8.49, 30.84], [-12.64, 8.43, 30.81], [-14.17, 1.72, 30.8], [-3.38, 9.79, 30.72], [-0.02, 9.28, 30.74], [-8.77, 8.11, 30.56], [-12.66, 6.88, 29.2], [-3.27, 5.56, 29.14], [-1.48, 7.01, 29.2], [-1.8, 1.43, 29.03], [-14.44, 5.54, 28.89], [-14.46, 0.34, 28.88], [-12.49, 9.67, 28.91], [-5.47, 9.24, 28.77], [-10.97, 5.51, 28.41], [-1.58, 4.2, 28.6], [-12.9, 8.11, 27.3], [-14.32, 1.92, 27.36], [-3.53, 6.49, 27.14], [-0.12, 9.22, 27.4], [-1.58, 7.72, 27.08], [-8.9, 7.89, 27.04], [-3.13, 9.22, 27.31], [-14.37, 6.47, 26.93], [-10.94, 7.21, 26.83], [-5.0, 8.07, 26.96]], "relaxed_positions_A": [[-1.86, 10.38, 6.78], [-5.49, 10.37, 6.78], [-3.67, 2.47, 8.62], [-3.67, 7.9, 8.61], [-7.34, 10.37, 8.47], [-7.35, 7.83, 8.55], [-7.34, 2.54, 8.55], [-5.57, 10.37, 10.34], [-1.77, 10.37, 10.34], [-5.45, 5.19, 10.38], [-1.9, 5.19, 10.38], [-7.34, 7.78, 12.21], [-7.34, 2.59, 12.21], [-3.67, 5.19, 12.21], [-3.67, 2.64, 12.21], [-3.67, 7.73, 12.21], [-1.87, 5.19, 14.01], [-5.47, 5.19, 14.01], [-1.8, 0.0, 14.08], [-5.54, 0.0, 14.08], [-3.67, 2.59, 15.88], [-3.67, 7.78, 15.88], [-7.34, 0.0, 15.88], [-7.34, 7.83, 15.88], [-7.34, 2.54, 15.88], [-5.54, 0.0, 17.68], [-1.8, 0.0, 17.68], [-5.47, 5.19, 17.75], [-1.87, 5.19, 17.75], [-7.39, 7.84, 19.58], [-7.37, 2.5, 19.61], [-3.67, 5.18, 19.53], [-3.7, 2.65, 19.56], [-3.65, 7.74, 19.46], [-1.89, 5.17, 21.38], [-5.49, 5.25, 21.35], [-1.68, 0.3, 21.62], [-5.66, 10.34, 21.44], [-4.0, 2.51, 23.1], [-3.62, 7.95, 22.83], [-7.42, 10.25, 23.54], [-7.6, 7.56, 24.09], [-7.49, 2.62, 23.9], [-5.14, 10.06, 24.98], [-1.95, 0.69, 25.1], [-9.19, 10.38, 6.78], [-12.83, 10.37, 6.78], [-11.01, 2.47, 8.62], [-11.01, 7.9, 8.61], [-0.01, 10.37, 8.47], [-0.01, 7.83, 8.55], [-0.0, 2.54, 8.55], [-12.91, 10.37, 10.34], [-9.11, 10.37, 10.34], [-12.78, 5.19, 10.38], [-9.23, 5.19, 10.38], [0.0, 7.78, 12.21], [0.0, 2.59, 12.21], [-11.01, 5.19, 12.21], [-11.01, 2.64, 12.21], [-11.01, 7.73, 12.21], [-9.21, 5.19, 14.01], [-12.8, 5.19, 14.01], [-9.14, 0.0, 14.08], [-12.88, 0.0, 14.08], [-11.01, 2.59, 15.88], [-11.01, 7.78, 15.88], [0.0, 0.0, 15.88], [0.0, 7.83, 15.88], [0.0, 2.54, 15.88], [-12.88, 0.0, 17.68], [-9.14, 0.0, 17.68], [-12.8, 5.19, 17.75], [-9.21, 5.19, 17.75], [-14.66, 7.88, 19.65], [-14.65, 2.57, 19.54], [-11.01, 5.19, 19.55], [-11.0, 2.63, 19.52], [-11.04, 7.73, 19.6], [-9.2, 5.18, 21.36], [-12.81, 5.13, 21.37], [-9.26, 10.19, 21.58], [-12.87, 0.01, 21.67], [-10.82, 2.49, 22.99], [-11.1, 7.58, 23.37], [-14.59, 0.2, 23.65], [-0.36, 7.96, 23.94], [-13.99, 2.99, 24.23], [-12.51, 10.26, 25.2], [-9.42, 10.24, 25.36], [-5.37, 1.67, 44.33], [-10.48, 0.42, 44.17], [-8.86, 1.87, 44.27], [-9.09, 6.32, 44.14], [-7.09, 0.41, 43.98], [-7.11, 5.62, 43.93], [-5.14, 4.72, 44.11], [-12.81, 4.09, 43.77], [-3.74, 0.38, 43.77], [-8.94, 9.45, 43.72], [-5.47, 3.02, 42.6], [-6.9, 7.01, 42.33], [-10.88, 1.35, 42.29], [-7.4, 4.25, 42.32], [-8.95, 2.65, 42.2], [-1.64, 2.64, 42.26], [-10.48, 4.22, 42.03], [-7.02, 1.39, 42.03], [-3.69, 1.81, 42.05], [-12.4, 3.01, 41.92], [-1.68, 4.2, 40.61], [-6.89, 5.53, 40.5], [-5.13, 4.04, 40.53], [-5.44, 9.72, 40.33], [-3.46, 0.38, 40.26], [-10.79, 0.36, 40.26], [-8.81, 6.59, 40.21], [-9.11, 1.89, 40.04], [-7.35, 0.4, 40.02], [-12.58, 1.7, 39.94], [-1.84, 2.96, 38.62], [-10.57, 4.11, 38.53], [-7.22, 4.57, 38.52], [-3.76, 1.71, 38.46], [-5.29, 3.32, 38.37], [-12.62, 3.28, 38.37], [-6.81, 1.71, 38.27], [-3.36, 4.57, 38.22], [-7.34, 9.3, 38.21], [-8.73, 2.96, 38.11], [-5.35, 6.9, 36.79], [-10.57, 5.58, 36.72], [-1.46, 1.88, 36.7], [-9.11, 1.4, 36.55], [-7.12, 5.56, 36.47], [-7.12, 0.37, 36.47], [-5.14, 9.72, 36.39], [-5.44, 4.05, 36.23], [-3.67, 5.53, 36.21], [-8.89, 4.22, 36.14], [-12.84, 2.97, 34.82], [-6.9, 1.82, 34.73], [-3.55, 1.35, 34.71], [-7.43, 9.4, 34.66], [-1.62, 2.61, 34.56], [-8.96, 2.65, 34.57], [-3.14, 4.22, 34.47], [-7.03, 6.55, 34.42], [-11.01, 1.82, 34.4], [-5.07, 2.97, 34.31], [-9.02, 4.22, 32.99], [-6.9, 0.35, 32.92], [-12.47, 4.05, 32.9], [-5.44, 4.53, 32.74], [-10.79, 0.37, 32.66], [-3.45, 0.37, 32.66], [-8.8, 1.4, 32.59], [-1.78, 1.88, 32.43], [-7.34, 5.58, 32.41], [-5.23, 1.71, 32.34], [-9.18, 2.98, 31.01], [-3.22, 4.12, 30.92], [-7.24, 9.73, 30.94], [-11.11, 1.72, 30.89], [-12.6, 3.34, 30.74], [-5.29, 3.3, 30.78], [-6.82, 6.9, 30.69], [-10.68, 4.61, 30.56], [-7.34, 4.11, 30.63], [-1.37, 2.97, 30.54], [-5.38, 1.73, 29.18], [-10.6, 0.39, 29.16], [-8.82, 1.86, 29.11], [-9.12, 6.63, 28.87], [-7.15, 0.36, 28.89], [-7.13, 5.56, 28.83], [-5.15, 4.52, 28.81], [-12.76, 4.06, 28.59], [-3.68, 0.37, 28.57], [-8.92, 9.4, 28.53], [-5.62, 2.91, 27.31], [-6.9, 7.12, 27.27], [-11.01, 1.55, 27.34], [-7.54, 4.06, 27.31], [-8.96, 2.5, 26.96], [-1.59, 2.63, 27.12], [-10.57, 4.1, 26.74], [-7.07, 1.33, 26.94], [-3.67, 2.08, 26.87], [-12.48, 2.92, 26.76], [-12.71, 6.85, 44.33], [-3.14, 5.61, 44.17], [-1.52, 7.05, 44.27], [-1.76, 1.14, 44.14], [-14.43, 5.59, 43.98], [-14.45, 0.44, 43.93], [-12.47, 9.9, 44.11], [-5.47, 9.28, 43.77], [-11.08, 5.56, 43.77], [-1.61, 4.26, 43.72], [-12.8, 8.21, 42.6], [-14.24, 1.82, 42.33], [-3.54, 6.54, 42.29], [-0.06, 9.43, 42.32], [-1.61, 7.84, 42.2], [-8.98, 7.83, 42.26], [-3.15, 9.41, 42.03], [-14.36, 6.58, 42.03], [-11.03, 7.0, 42.05], [-5.07, 8.2, 41.92], [-9.02, 9.39, 40.61], [-14.23, 0.34, 40.5], [-12.46, 9.23, 40.53], [-12.78, 4.54, 40.33], [-10.79, 5.57, 40.26], [-3.45, 5.55, 40.26], [-1.47, 1.4, 40.21], [-1.77, 7.07, 40.04], [-0.01, 5.59, 40.02], [-5.24, 6.89, 39.94], [-9.18, 8.15, 38.62], [-3.23, 9.3, 38.53], [-14.55, 9.76, 38.52], [-11.1, 6.9, 38.46], [-12.62, 8.51, 38.37], [-5.28, 8.47, 38.37], [-14.15, 6.9, 38.27], [-10.7, 9.76, 38.22], [-0.01, 4.11, 38.21], [-1.4, 8.15, 38.11], [-12.68, 1.71, 36.79], [-3.23, 0.4, 36.72], [-8.8, 7.07, 36.7], [-1.77, 6.59, 36.55], [-14.46, 0.37, 36.47], [-14.46, 5.56, 36.47], [-12.47, 4.53, 36.39], [-12.78, 9.24, 36.23], [-11.01, 0.34, 36.21], [-1.56, 9.41, 36.14], [-5.51, 8.16, 34.82], [-14.24, 7.01, 34.73], [-10.88, 6.54, 34.71], [-0.1, 4.22, 34.66], [-8.96, 7.8, 34.56], [-1.62, 7.84, 34.57], [-10.48, 9.4, 34.47], [-14.36, 1.36, 34.42], [-3.67, 7.01, 34.4], [-12.4, 8.16, 34.31], [-1.68, 9.41, 32.99], [-14.24, 5.54, 32.92], [-5.13, 9.24, 32.9], [-12.78, 9.71, 32.74], [-3.45, 5.56, 32.66], [-10.79, 5.56, 32.66], [-1.47, 6.59, 32.59], [-9.11, 7.07, 32.43], [-0.0, 0.39, 32.41], [-12.56, 6.9, 32.34], [-1.85, 8.16, 31.01], [-10.57, 9.29, 30.95], [-14.54, 4.57, 30.92], [-3.77, 6.9, 30.85], [-5.29, 8.5, 30.78], [-12.62, 8.46, 30.76], [-14.14, 1.72, 30.69], [-3.36, 9.79, 30.6], [0.0, 9.28, 30.64], [-8.74, 8.13, 30.51], [-12.63, 6.91, 29.13], [-3.25, 5.57, 29.1], [-1.47, 7.04, 29.1], [-1.78, 1.44, 28.93], [-14.43, 5.58, 28.86], [-14.44, 0.34, 28.85], [-12.46, 9.68, 28.81], [-5.44, 9.24, 28.66], [-10.98, 5.53, 28.43], [-1.55, 4.24, 28.52], [-12.87, 8.12, 27.24], [-14.27, 1.9, 27.31], [-3.56, 6.54, 27.09], [-0.12, 9.23, 27.31], [-1.56, 7.7, 26.98], [-8.91, 7.88, 27.01], [-3.13, 9.25, 27.1], [-14.34, 6.5, 26.88], [-10.94, 7.16, 26.74], [-5.02, 8.09, 26.88]], "largest_force_eV_per_A": 0.11}, "notes_on_the_results": {"warnings": ["Cs₂PbCl₆'s bare levels, and so the dipole, are those of its partly filled plane, and may be far from a real surface's. So may the line-up, where the crystals hardly bond.", "The slab of Dy₂O₃ carries a field, by which its levels are put 0.14 eV higher at the interface than in its middle. The values are less sure for that.", "The joined cell has next to no gap in r²SCAN, so the offsets depend on how the states there are filled.", "The joined cell has rearranged, moving an atom of Cl in Cs₂PbCl₆ by 1.3 Å, and another search could end elsewhere."]}, "run_times": ["structure search with the learned potential PET-MAD and D3 (290 atoms): 820 s on 16 vCPUs (AMD EPYC).", "r²SCAN+rVV10 potentials and edges of a bulk crystal in our DFT code, 2 runs (9 to 40 atoms): 6 to 9 s each on 16 vCPUs (AMD EPYC).", "HSE06 band edges of a bulk crystal in our DFT code (9 atoms): 17 s on 16 vCPUs (Intel Xeon).", "HSE06 band edges of a bulk crystal in our DFT code (40 atoms): 116 s on 60 vCPUs (AMD EPYC).", "r²SCAN+rVV10 relaxation of a slab in our DFT code, 6 runs (90 to 290 atoms): 124 to 4,080 s each on 16 vCPUs (AMD EPYC, Intel Xeon).", "r²SCAN+rVV10 single point of a slab in our DFT code, 5 runs (90 to 290 atoms): 31 to 2,093 s each on 16 vCPUs (AMD EPYC, Intel Xeon)."]}